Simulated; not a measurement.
{"material": "Pm-3m K₃AuO(110) on R-3c Ba₃W₂O₉(01-12)", "family": "junctions of semiconductors and insulators", "design": {"substrate": "Ba3W2O9", "film": "K3AuO", "fit": 1}, "method": "One abrupt interface between two stoichiometric slabs in vacuum, at 0 K, with the film strained to the substrate. Indices are on the axes of each space group's standard setting. Each crystal was relaxed beforehand in r²SCAN+rVV10 in VASP. The learned potential PET-MAD ranked its faces and endings, and with D3 chose the arrangement, and but for magnetic metals and some other magnets set the film's thinning and inner displacements and each slab's far face, which DFT holds as they are. r²SCAN+rVV10 in our DFT code (PAW, 480 eV, dipole correction) relaxed up to 6 Å on each side of the interface, and the same atoms of each slab alone, for up to three pairs of endings. The values are those of the pair with the highest work of separation less the cost of its two cuts, which is the potential's less what the bare slabs gain in DFT. Band edges are those of the unstrained bulk crystals in HSE06, plus any spin–orbit shift from r²SCAN in VASP, lined up by the atoms' potentials in each slab's middle, and followed to the interface along any field there.", "check_against_measurements": {"summary": "The valence offsets were compared with published measurements on 103 pairs, whatever face was measured, and the conduction offsets on 40, many of them derived from measured gaps. They were 0.91 and 0.93 eV off (root mean square). Half of the valence offsets were within 0.38 eV, but 19 missed by over 1 eV, and the worst by 3.9 eV. Sorted afterwards, those with a face that is said to be made neutral by a partly filled plane, or with a warning of a field, did no better than predicting no change, and those with a gap of over 6 eV were about 1.2 eV off. The work and the dipole are unchecked. About a fifth of the library was added after this comparison: most of its magnets, ordered alloys and semimetals, every crystal of over 24 atoms, and those with Pr, Nd or a noble gas.", "properties": {"valence offset": {"bar": "missed, with a mean error in a change of 0.92 eV, against a bar of 0.35 and 1.76 for predicting no change", "least_change_taken_as_resolved": "0.95 eV"}, "conduction offset": {"bar": "missed, with a mean error in a change of 0.70 eV, against a bar of 0.35 and 1.42 for predicting no change", "least_change_taken_as_resolved": "0.95 eV"}}}, "warnings": ["Only those faces of Ba₃W₂O₉ that have small cells were tried, so it may have one of lower energy.", "Nothing tests how far the two crystals would react in time, or whether this interface could be grown. Other faces, endings or oxygen contents can give very different values."], "caution": "Some of these results are doubtful; see the notes after them.", "substrate": {"formula": "Ba3W2O9", "space_group": "R-3c", "lattice_lengths_A": [10.1, 10.1, 13.839], "face": "(01-12)", "cells_in_the_ending": 1, "outer_planes_before_relaxing": "O₂, Ba₂O₂ at 0.9 Å, W₂O₂ at 1.6 Å, O₂ at 1.8 Å (the cut goes through a plane of O₄, and leaves it partly filled, with O₂)", "on_the_relaxed_bare_face": "each element's outermost atom lies at a depth of 0.0 Å for O, 1.0 Å for Ba and 1.3 Å for W", "hse06_gap_eV": 4.92, "r2scan_rvv10_gap_without_spin_orbit_coupling_eV": 3.89, "spin_orbit_coupling_included": true, "bare_ionisation_energy_eV": 7.13, "bare_electron_affinity_eV": 2.21}, "film": {"formula": "K3AuO", "space_group": "Pm-3m", "lattice_lengths_A": [5.185, 5.185, 5.185], "face": "(110)", "cells_in_the_ending": 1, "outer_planes_before_relaxing": "K, KAuO at 1.8 Å (the cut goes through a plane of K₂, and leaves it partly filled, with K)", "on_the_relaxed_bare_face": "each element's outermost atom lies at a depth of 0.0 Å for K, 1.3 Å for O and 1.6 Å for Au", "note": "The lattice lengths are the unstrained crystal's, and the bare levels the strained film's.", "hse06_gap_eV": 1.41, "r2scan_rvv10_gap_without_spin_orbit_coupling_eV": 0.65, "spin_orbit_coupling_included": true, "bare_ionisation_energy_eV": 2.35, "bare_electron_affinity_eV": 0.95}, "fit": "2 cells of K₃AuO(110) on 1 of Ba₃W₂O₉(01-12), with [1-10] along [01-1-1], in 75.1 Å² and 172 atoms; the film is strained by +1.4% and −2.6% in the plane and +0.0% along its normal", "values": {"valence_offset_eV": 3.15, "conduction_offset_eV": -0.37, "work_of_separation_J_per_m2": 0.65, "shortest_distance_across_A": 2.34, "interface_dipole_eV": -1.63, "alignment": "straddling (type I), with the lower conduction edge in K₃AuO and the higher valence edge in K₃AuO"}, "standard_errors": {}, "definitions": {"valence_offset_eV": "The film's valence edge less the substrate's.", "conduction_offset_eV": "The film's conduction edge less the substrate's.", "work_of_separation_J_per_m2": "The energy to part the interface into two relaxed slabs, with the film still strained.", "shortest_distance_across_A": "The shortest distance between an atom of the substrate and one of the film.", "interface_dipole_eV": "How far joining raises the film's levels against the substrate's, from where a common vacuum level puts them."}, "search": ["the learned potential PET-MAD, with D3's dispersion, relaxed 32 placings, and has a work of separation of 0.78 J/m² for this one", "Ba₃W₂O₉ ends, before relaxing and in one cell of its face, in O₂, Ba₂O₂ at 0.9 Å, W₂O₂ at 1.6 Å, O₂ at 1.8 Å (the cut goes through a plane of O₄, and leaves it partly filled, with O₂)", "K₃AuO ends, before relaxing and in one cell of its face, in K, KAuO at 1.8 Å (the cut goes through a plane of K₂, and leaves it partly filled, with K)"], "other_endings": [], "bonding": "shortest distance across 2.34 Å (O–Ba, the film's atom first); contacts within 1.17 times their covalent radii and 0.7 Å of both atoms' shortest: O–Ba 1.3 per nm² at 2.34 Å, K–O 10.7 per nm² at 2.57–3.14 Å, K–W 1.3 per nm² at 3.42 Å, Au–Ba 1.3 per nm² at 3.45 Å", "structure": {"cell_A": [[7.435, 0.0, 0.0], [0.0, 10.1, 0.0], [0.0, 0.0, 57.6]], "symbols": "O O Ba Ba O O W W O O O O Ba Ba O O O O O O W W O O Ba Ba O O O O Ba Ba O O W W O O O O Ba Ba O O O O O O W W O O Ba Ba O O O O Ba Ba O O W W O O O O Ba Ba O O O O O O W W O O Ba Ba O O O O Ba Ba O O W W O O O O Ba Ba O O O O O O W W O O Ba Ba O O K K Au O K K K Au O K K K Au O K K K Au O K K K Au O K K K Au O K K K Au O K K K Au O K K K Au O K K K Au O K K K Au O K K K Au O K", "substrate_atoms": 112, "positions_from_the_learned_potential_A": [[0.38, 1.06, 6.93], [4.1, 3.99, 6.93], [1.54, 3.4, 7.92], [5.26, 1.65, 7.92], [1.57, 8.51, 7.73], [5.29, 6.64, 7.73], [1.0, 0.01, 8.26], [4.71, 5.04, 8.26], [2.64, 0.84, 8.52], [6.36, 4.21, 8.52], [6.58, 9.45, 8.71], [2.86, 5.7, 8.72], [0.08, 6.86, 9.49], [3.8, 8.3, 9.49], [0.16, 1.53, 9.58], [3.87, 3.52, 9.58], [4.88, 5.76, 10.26], [1.16, 9.39, 10.26], [1.38, 4.23, 10.43], [5.1, 0.82, 10.43], [3.0, 5.03, 10.69], [6.72, 0.03, 10.69], [2.52, 6.69, 11.24], [6.23, 8.46, 11.24], [2.44, 1.63, 11.29], [6.16, 3.42, 11.29], [3.62, 4.26, 12.2], [7.34, 0.79, 12.2], [7.29, 5.86, 12.34], [3.57, 9.29, 12.34], [1.03, 8.43, 13.19], [4.75, 6.72, 13.19], [0.97, 3.41, 13.23], [4.69, 1.64, 13.23], [0.49, 5.05, 13.83], [4.21, 0.0, 13.83], [2.08, 5.88, 14.1], [5.8, 9.27, 14.1], [6.01, 4.31, 14.19], [2.3, 0.74, 14.19], [7.01, 1.72, 14.98], [3.3, 3.33, 14.98], [7.01, 6.52, 14.98], [3.3, 8.63, 14.98], [4.3, 0.74, 15.77], [0.58, 4.31, 15.77], [0.8, 9.27, 15.86], [4.51, 5.88, 15.86], [2.39, 0.0, 16.13], [6.11, 5.05, 16.13], [1.9, 1.64, 16.73], [5.62, 3.41, 16.73], [1.84, 6.72, 16.77], [5.56, 8.43, 16.77], [3.02, 9.29, 17.62], [6.74, 5.86, 17.62], [6.71, 0.81, 17.77], [2.99, 4.24, 17.77], [0.46, 3.38, 18.62], [4.18, 1.67, 18.62], [0.4, 8.46, 18.66], [4.12, 6.69, 18.66], [7.35, 0.0, 19.26], [3.63, 5.05, 19.26], [1.5, 0.83, 19.53], [5.22, 4.22, 19.53], [5.44, 9.36, 19.62], [1.72, 5.79, 19.62], [6.44, 6.77, 20.41], [2.72, 8.38, 20.41], [6.44, 1.47, 20.41], [2.72, 3.58, 20.41], [3.72, 5.79, 21.2], [0.0, 9.36, 21.2], [0.22, 4.22, 21.29], [3.94, 0.83, 21.29], [1.81, 5.05, 21.56], [5.53, 0.0, 21.56], [1.33, 6.69, 22.16], [5.04, 8.46, 22.16], [1.27, 1.67, 22.2], [4.99, 3.38, 22.2], [2.45, 4.24, 23.06], [6.17, 0.81, 23.06], [6.08, 5.84, 23.28], [2.39, 9.3, 23.22], [7.33, 8.44, 24.05], [3.58, 6.69, 24.05], [7.2, 3.44, 24.19], [3.52, 1.64, 24.1], [6.72, 5.1, 24.79], [3.05, 10.09, 24.71], [0.89, 5.88, 25.0], [4.65, 9.27, 24.94], [4.79, 4.28, 25.21], [1.13, 0.74, 25.12], [5.91, 1.76, 25.78], [2.18, 3.31, 25.74], [5.77, 6.53, 25.87], [2.14, 8.63, 25.83], [3.2, 0.7, 26.64], [6.84, 4.34, 26.74], [7.04, 9.35, 26.9], [3.3, 5.8, 26.99], [1.27, 0.01, 27.05], [4.95, 4.97, 27.14], [0.83, 1.65, 27.65], [4.42, 3.4, 27.83], [0.63, 6.66, 27.88], [4.45, 8.41, 27.45], [1.94, 9.18, 28.45], [5.53, 6.0, 28.52], [6.89, 6.17, 50.67], [4.36, 3.64, 49.39], [0.87, 3.65, 49.05], [4.91, 6.16, 49.27], [2.83, 6.17, 47.56], [6.48, 6.16, 47.23], [1.07, 3.64, 45.59], [4.79, 3.64, 45.59], [1.07, 6.16, 45.59], [6.64, 6.16, 43.75], [2.93, 6.16, 43.75], [4.79, 3.64, 41.92], [1.07, 3.64, 41.92], [4.79, 6.16, 41.92], [2.93, 6.16, 40.09], [6.64, 6.16, 40.09], [1.07, 3.64, 38.26], [4.79, 3.64, 38.26], [1.07, 6.16, 38.26], [6.64, 6.16, 36.42], [2.93, 6.16, 36.42], [4.94, 3.66, 34.76], [1.03, 3.67, 34.81], [4.72, 6.16, 34.47], [2.66, 5.96, 32.94], [6.53, 6.11, 32.21], [0.03, 3.31, 29.75], [4.68, 3.47, 31.6], [0.99, 6.2, 30.24], [3.39, 5.7, 29.93], [6.89, 1.12, 50.67], [4.36, 8.69, 49.39], [0.87, 8.7, 49.05], [4.91, 1.11, 49.27], [2.83, 1.12, 47.56], [6.48, 1.11, 47.23], [1.07, 8.69, 45.59], [4.79, 8.69, 45.59], [1.07, 1.11, 45.59], [6.64, 1.11, 43.75], [2.93, 1.11, 43.75], [4.79, 8.69, 41.92], [1.07, 8.69, 41.92], [4.79, 1.11, 41.92], [2.93, 1.11, 40.09], [6.64, 1.11, 40.09], [1.07, 8.69, 38.26], [4.79, 8.69, 38.26], [1.07, 1.11, 38.26], [6.64, 1.11, 36.42], [2.93, 1.11, 36.42], [4.81, 8.68, 34.41], [1.02, 8.61, 34.56], [4.8, 1.11, 34.69], [2.8, 1.25, 32.97], [6.62, 1.18, 32.73], [0.97, 8.94, 30.84], [4.64, 8.82, 30.99], [1.13, 1.42, 31.11], [3.09, 1.53, 29.44]], "relaxed_positions_A": [[0.38, 1.06, 6.93], [4.1, 3.99, 6.93], [1.54, 3.4, 7.92], [5.26, 1.65, 7.92], [1.57, 8.51, 7.73], [5.29, 6.64, 7.73], [1.0, 0.01, 8.26], [4.71, 5.04, 8.26], [2.64, 0.84, 8.52], [6.36, 4.21, 8.52], [6.58, 9.45, 8.71], [2.86, 5.7, 8.72], [0.08, 6.86, 9.49], [3.8, 8.3, 9.49], [0.16, 1.53, 9.58], [3.87, 3.52, 9.58], [4.88, 5.76, 10.26], [1.16, 9.39, 10.26], [1.38, 4.23, 10.43], [5.1, 0.82, 10.43], [3.0, 5.03, 10.69], [6.72, 0.03, 10.69], [2.52, 6.69, 11.24], [6.23, 8.46, 11.24], [2.44, 1.63, 11.29], [6.16, 3.42, 11.29], [3.62, 4.26, 12.2], [7.34, 0.79, 12.2], [7.29, 5.86, 12.34], [3.57, 9.29, 12.34], [1.03, 8.43, 13.19], [4.75, 6.72, 13.19], [0.97, 3.41, 13.23], [4.69, 1.64, 13.23], [0.49, 5.05, 13.83], [4.21, 0.0, 13.83], [2.08, 5.88, 14.1], [5.8, 9.27, 14.1], [6.01, 4.31, 14.19], [2.3, 0.74, 14.19], [7.01, 1.72, 14.98], [3.3, 3.33, 14.98], [7.01, 6.52, 14.98], [3.3, 8.63, 14.98], [4.3, 0.74, 15.77], [0.58, 4.31, 15.77], [0.8, 9.27, 15.86], [4.51, 5.88, 15.86], [2.39, 0.0, 16.13], [6.11, 5.05, 16.13], [1.9, 1.64, 16.73], [5.62, 3.41, 16.73], [1.84, 6.72, 16.77], [5.56, 8.43, 16.77], [3.02, 9.29, 17.62], [6.74, 5.86, 17.62], [6.71, 0.81, 17.77], [2.99, 4.24, 17.77], [0.46, 3.38, 18.62], [4.18, 1.67, 18.62], [0.4, 8.46, 18.66], [4.12, 6.69, 18.66], [7.35, 0.0, 19.26], [3.63, 5.05, 19.26], [1.5, 0.83, 19.53], [5.22, 4.22, 19.53], [5.44, 9.36, 19.62], [1.72, 5.79, 19.62], [6.44, 6.77, 20.41], [2.72, 8.38, 20.41], [6.44, 1.47, 20.41], [2.72, 3.58, 20.41], [3.72, 5.79, 21.2], [0.0, 9.36, 21.2], [0.22, 4.22, 21.29], [3.94, 0.83, 21.29], [1.81, 5.05, 21.56], [5.53, 0.0, 21.56], [1.33, 6.69, 22.16], [5.04, 8.46, 22.16], [1.27, 1.67, 22.2], [4.99, 3.38, 22.2], [2.44, 4.24, 23.05], [6.17, 0.82, 23.05], [6.08, 5.83, 23.21], [2.39, 9.31, 23.19], [7.32, 8.45, 24.09], [3.56, 6.69, 24.09], [7.18, 3.44, 24.16], [3.51, 1.65, 24.07], [6.72, 5.12, 24.74], [3.05, 10.09, 24.68], [0.9, 5.87, 24.95], [4.66, 9.28, 24.91], [4.78, 4.29, 25.15], [1.14, 0.75, 25.08], [5.9, 1.77, 25.79], [2.17, 3.31, 25.75], [5.78, 6.54, 25.8], [2.14, 8.65, 25.8], [3.21, 0.71, 26.61], [6.81, 4.34, 26.69], [7.05, 9.37, 26.86], [3.32, 5.82, 26.88], [1.27, 0.02, 27.04], [4.95, 4.96, 27.09], [0.85, 1.66, 27.63], [4.37, 3.41, 27.78], [0.64, 6.66, 27.93], [4.45, 8.41, 27.46], [1.95, 9.2, 28.42], [5.52, 6.0, 28.46], [6.94, 6.17, 50.69], [4.4, 3.65, 49.41], [0.91, 3.65, 49.06], [4.96, 6.17, 49.29], [2.88, 6.17, 47.57], [6.53, 6.17, 47.25], [1.12, 3.65, 45.6], [4.83, 3.65, 45.6], [1.12, 6.17, 45.6], [6.69, 6.17, 43.77], [2.98, 6.17, 43.77], [4.83, 3.65, 41.94], [1.12, 3.65, 41.94], [4.83, 6.17, 41.94], [2.98, 6.17, 40.1], [6.69, 6.17, 40.1], [1.12, 3.65, 38.27], [4.83, 3.65, 38.27], [1.12, 6.17, 38.27], [6.69, 6.17, 36.44], [2.98, 6.17, 36.44], [5.01, 3.65, 34.8], [1.05, 3.69, 34.83], [4.78, 6.16, 34.43], [2.7, 5.93, 33.02], [6.59, 6.1, 32.33], [0.13, 3.29, 29.83], [4.76, 3.48, 31.58], [1.04, 6.17, 30.18], [3.48, 5.77, 30.01], [6.94, 1.12, 50.69], [4.4, 8.7, 49.41], [0.91, 8.7, 49.06], [4.96, 1.12, 49.29], [2.88, 1.12, 47.57], [6.53, 1.12, 47.25], [1.12, 8.7, 45.6], [4.83, 8.7, 45.6], [1.12, 1.12, 45.6], [6.69, 1.12, 43.77], [2.98, 1.12, 43.77], [4.83, 8.7, 41.94], [1.12, 8.7, 41.94], [4.83, 1.12, 41.94], [2.98, 1.12, 40.1], [6.69, 1.12, 40.1], [1.12, 8.7, 38.27], [4.83, 8.7, 38.27], [1.12, 1.12, 38.27], [6.69, 1.12, 36.44], [2.98, 1.12, 36.44], [4.85, 8.69, 34.42], [1.06, 8.6, 34.52], [4.84, 1.11, 34.67], [2.79, 1.35, 33.03], [6.66, 1.18, 32.74], [1.01, 8.95, 30.87], [4.77, 8.81, 30.87], [1.19, 1.37, 31.1], [3.12, 1.52, 29.49]], "largest_force_eV_per_A": 0.032}, "notes_on_the_results": {"warnings": ["Ba₃W₂O₉'s bare levels, and so the dipole, are those of its partly filled plane, and may be far from a real surface's. So may the line-up, where the crystals hardly bond.", "K₃AuO's bare levels, and so the dipole, are those of its partly filled plane, and may be far from a real surface's. So may the line-up, where the crystals hardly bond.", "The joined cell has rearranged, moving an atom of K in K₃AuO by 1.5 Å, and another search could end elsewhere."]}, "run_times": ["structure search with the learned potential PET-MAD and D3 (172 atoms): 424 s on 16 vCPUs (AMD EPYC).", "r²SCAN+rVV10 potentials and edges of a bulk crystal in our DFT code, 2 runs (5 to 28 atoms): 5 to 11 s each on 16 vCPUs (AMD EPYC, Intel Xeon).", "HSE06 band edges of a bulk crystal in our DFT code (28 atoms): 9 s on 60 vCPUs (AMD EPYC).", "HSE06 band edges of a bulk crystal in our DFT code (5 atoms): 5 s on 16 vCPUs (AMD EPYC).", "r²SCAN+rVV10 relaxation of a slab in our DFT code, 3 runs (60 to 172 atoms): 71 to 584 s each on 16 vCPUs (Intel Xeon).", "r²SCAN+rVV10 single point of a slab in our DFT code, 3 runs (60 to 172 atoms): 71 to 182 s each on 16 vCPUs (Intel Xeon)."]}